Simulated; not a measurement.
{"material": "Ibam SiS₂(010) on I-42d ZnSiAs₂(100)", "family": "junctions of semiconductors and insulators", "design": {"substrate": "ZnSiAs2", "film": "SiS2", "fit": 1}, "method": "One abrupt interface between two stoichiometric slabs in vacuum, at 0 K, with the film strained to the substrate. Indices are on the axes of each space group's standard setting. Each crystal was relaxed beforehand in r²SCAN+rVV10 in VASP. The learned potential PET-MAD ranked its faces and endings, and with D3 chose the arrangement, and but for magnetic metals and some other magnets set the film's thinning and inner displacements and each slab's far face, which DFT holds as they are. r²SCAN+rVV10 in our DFT code (PAW, 480 eV, dipole correction) relaxed up to 6 Å on each side of the interface, and the same atoms of each slab alone, for up to three pairs of endings. The values are those of the pair with the highest work of separation less the cost of its two cuts, which is the potential's less what the bare slabs gain in DFT. Band edges are those of the unstrained bulk crystals in HSE06, plus any spin–orbit shift from r²SCAN in VASP, lined up by the atoms' potentials in each slab's middle, and followed to the interface along any field there.", "check_against_measurements": {"summary": "The valence offsets were compared with published measurements on 103 pairs, whatever face was measured, and the conduction offsets on 40, many of them derived from measured gaps. They were 0.91 and 0.93 eV off (root mean square). Half of the valence offsets were within 0.38 eV, but 19 missed by over 1 eV, and the worst by 3.9 eV. Sorted afterwards, those with a face that is said to be made neutral by a partly filled plane, or with a warning of a field, did no better than predicting no change, and those with a gap of over 6 eV were about 1.2 eV off. The work and the dipole are unchecked. About a fifth of the library was added after this comparison: most of its magnets, ordered alloys and semimetals, every crystal of over 24 atoms, and those with Pr, Nd or a noble gas.", "properties": {"valence offset": {"bar": "missed, with a mean error in a change of 0.92 eV, against a bar of 0.35 and 1.76 for predicting no change", "least_change_taken_as_resolved": "0.95 eV"}, "conduction offset": {"bar": "missed, with a mean error in a change of 0.70 eV, against a bar of 0.35 and 1.42 for predicting no change", "least_change_taken_as_resolved": "0.95 eV"}}}, "warnings": ["Nothing tests how far the two crystals would react in time, or whether this interface could be grown. Other faces, endings or oxygen contents can give very different values."], "caution": "Some of these results are doubtful; see the notes after them.", "substrate": {"formula": "ZnSiAs2", "space_group": "I-42d", "lattice_lengths_A": [5.592, 5.592, 10.902], "face": "(100)", "cells_in_the_ending": 1, "outer_planes_before_relaxing": "As₂, Zn₂Si₂ at 1.4 Å, As₄ at 2.8 Å (the cut goes through a plane of As₄, and leaves it partly filled, with As₂)", "on_the_relaxed_bare_face": "each element's outermost atom lies at a depth of 0.0 Å for As, 1.5 Å for Si and 1.6 Å for Zn", "hse06_gap_eV": 1.69, "r2scan_rvv10_gap_without_spin_orbit_coupling_eV": 1.37, "spin_orbit_coupling_included": true, "bare_ionisation_energy_eV": 5.29, "bare_electron_affinity_eV": 3.59}, "film": {"formula": "SiS2", "space_group": "Ibam", "lattice_lengths_A": [5.58, 9.494, 5.525], "face": "(010)", "cells_in_the_ending": 1, "outer_planes_before_relaxing": "S₂, Si₂ at 1.1 Å, S₂ at 2.3 Å", "on_the_relaxed_bare_face": "each element's outermost atom lies at a depth of 0.0 Å for S and 1.2 Å for Si", "note": "The lattice lengths are the unstrained crystal's, and the bare levels the strained film's.", "hse06_gap_eV": 3.88, "r2scan_rvv10_gap_without_spin_orbit_coupling_eV": 3.13, "spin_orbit_coupling_included": false, "bare_ionisation_energy_eV": 6.86, "bare_electron_affinity_eV": 2.99}, "fit": "2 cells of SiS₂(010) on 1 of ZnSiAs₂(100), with [100] along [010], in 61.0 Å² and 112 atoms; the film is strained by +0.2% and −1.3% in the plane and +0.8% along its normal", "values": {"valence_offset_eV": -1.63, "conduction_offset_eV": 0.55, "work_of_separation_J_per_m2": 0.21, "shortest_distance_across_A": 3.28, "interface_dipole_eV": -0.06, "alignment": "straddling (type I), with the lower conduction edge in ZnSiAs₂ and the higher valence edge in ZnSiAs₂"}, "standard_errors": {}, "definitions": {"valence_offset_eV": "The film's valence edge less the substrate's.", "conduction_offset_eV": "The film's conduction edge less the substrate's.", "work_of_separation_J_per_m2": "The energy to part the interface into two relaxed slabs, with the film still strained.", "shortest_distance_across_A": "The shortest distance between an atom of the substrate and one of the film.", "interface_dipole_eV": "How far joining raises the film's levels against the substrate's, from where a common vacuum level puts them."}, "search": ["the learned potential PET-MAD, with D3's dispersion, relaxed 32 placings, and has a work of separation of 0.23 J/m² for this one", "ZnSiAs₂ ends, before relaxing and in one cell of its face, in As₂, Zn₂Si₂ at 1.4 Å, As₄ at 2.8 Å (the cut goes through a plane of As₄, and leaves it partly filled, with As₂)", "SiS₂ ends, before relaxing and in one cell of its face, in S₂, Si₂ at 1.1 Å, S₂ at 2.3 Å"], "other_endings": [], "bonding": "shortest distance across 3.28 Å (S–As, the film's atom first); contacts within 1.17 times their covalent radii and 0.7 Å of both atoms' shortest: none", "structure": {"cell_A": [[5.592, 0.0, 0.0], [0.0, 10.902, 0.0], [0.0, 0.0, 56.0]], "symbols": "As As Zn Zn Si Si As As As As Zn Zn Si Si As As As As Zn Zn Si Si As As As As Zn Zn Si Si As As As As Zn Zn Si Si As As As As Zn Zn Si Si As As As As Zn Zn Si Si As As As As Zn Zn Si Si As As S S Si Si S S S S Si Si S S S S Si Si S S S S Si Si S S S S Si Si S S S S Si Si S S S S Si Si S S S S Si Si S S", "substrate_atoms": 64, "positions_from_the_learned_potential_A": [[1.09, 0.59, 7.34], [4.82, 9.71, 7.49], [2.11, 6.35, 9.13], [0.36, 2.21, 9.0], [2.85, 10.7, 8.82], [0.4, 8.13, 8.97], [1.54, 9.56, 10.41], [4.31, 6.88, 10.14], [4.02, 1.4, 10.15], [1.39, 4.14, 10.17], [5.53, 0.07, 11.61], [2.88, 8.11, 11.7], [5.54, 5.44, 11.57], [2.77, 2.78, 11.59], [4.19, 4.09, 12.94], [1.47, 1.36, 13.01], [1.33, 6.81, 13.01], [4.19, 9.54, 13.08], [2.8, 5.45, 14.41], [5.59, 2.73, 14.41], [2.8, 10.9, 14.41], [5.59, 8.18, 14.41], [1.4, 9.54, 15.73], [4.26, 6.81, 15.8], [4.12, 1.36, 15.8], [1.4, 4.09, 15.88], [5.59, 10.9, 17.2], [2.8, 8.18, 17.2], [5.59, 5.45, 17.2], [2.8, 2.73, 17.2], [4.19, 4.09, 18.53], [1.47, 1.36, 18.6], [1.33, 6.81, 18.6], [4.19, 9.54, 18.67], [2.8, 5.45, 20.0], [5.59, 2.73, 20.0], [2.8, 10.9, 20.0], [5.59, 8.18, 20.0], [1.4, 9.54, 21.33], [4.26, 6.81, 21.4], [4.12, 1.36, 21.4], [1.4, 4.09, 21.47], [5.59, 10.9, 22.79], [2.8, 8.18, 22.79], [5.59, 5.45, 22.79], [2.8, 2.73, 22.79], [4.15, 4.11, 24.1], [1.52, 1.28, 24.19], [1.34, 6.86, 24.19], [4.21, 9.53, 24.26], [2.83, 5.53, 25.6], [5.51, 2.64, 25.43], [2.88, 10.85, 25.66], [0.03, 8.23, 25.62], [1.4, 9.59, 27.05], [4.38, 6.84, 27.04], [4.11, 1.42, 27.04], [1.25, 4.06, 26.76], [0.67, 0.9, 28.13], [2.46, 7.68, 28.18], [5.55, 5.22, 28.35], [2.41, 2.63, 28.19], [3.59, 4.22, 29.64], [1.74, 6.03, 29.78], [3.88, 9.1, 48.66], [1.57, 0.92, 48.66], [2.73, 2.28, 47.5], [2.72, 10.46, 47.5], [1.56, 9.1, 46.35], [3.89, 0.92, 46.35], [1.1, 0.92, 43.78], [4.35, 9.1, 43.77], [5.52, 10.46, 42.64], [5.52, 2.29, 42.64], [4.35, 0.92, 41.5], [1.1, 9.1, 41.5], [3.89, 9.1, 38.99], [1.55, 0.92, 38.99], [2.72, 2.28, 37.85], [2.72, 10.46, 37.85], [1.55, 9.1, 36.72], [3.9, 0.92, 36.72], [1.08, 0.93, 34.16], [4.39, 9.11, 34.17], [5.54, 10.46, 33.0], [5.49, 2.28, 33.02], [4.41, 0.9, 31.8], [1.07, 3.63, 31.9], [3.88, 3.65, 48.66], [1.57, 6.37, 48.66], [2.73, 7.73, 47.5], [2.72, 5.01, 47.5], [1.56, 3.65, 46.35], [3.89, 6.37, 46.35], [1.1, 6.37, 43.78], [4.35, 3.65, 43.77], [5.52, 5.01, 42.64], [5.52, 7.74, 42.64], [4.35, 6.37, 41.5], [1.1, 3.65, 41.5], [3.89, 3.65, 38.99], [1.55, 6.37, 38.99], [2.72, 7.73, 37.85], [2.72, 5.01, 37.85], [1.55, 3.65, 36.72], [3.9, 6.37, 36.72], [1.12, 6.35, 34.18], [4.31, 3.64, 34.15], [5.51, 5.01, 33.04], [5.57, 7.74, 33.05], [4.35, 6.41, 31.94], [1.11, 9.09, 31.85]], "relaxed_positions_A": [[1.09, 0.59, 7.34], [4.82, 9.71, 7.49], [2.11, 6.35, 9.13], [0.36, 2.21, 9.0], [2.85, 10.7, 8.82], [0.4, 8.13, 8.97], [1.54, 9.56, 10.41], [4.31, 6.88, 10.14], [4.02, 1.4, 10.15], [1.39, 4.14, 10.17], [5.53, 0.07, 11.61], [2.88, 8.11, 11.7], [5.54, 5.44, 11.57], [2.77, 2.78, 11.59], [4.19, 4.09, 12.94], [1.47, 1.36, 13.01], [1.33, 6.81, 13.01], [4.19, 9.54, 13.08], [2.8, 5.45, 14.41], [5.59, 2.73, 14.41], [2.8, 10.9, 14.41], [5.59, 8.18, 14.41], [1.4, 9.54, 15.73], [4.26, 6.81, 15.8], [4.12, 1.36, 15.8], [1.4, 4.09, 15.88], [5.59, 10.9, 17.2], [2.8, 8.18, 17.2], [5.59, 5.45, 17.2], [2.8, 2.73, 17.2], [4.19, 4.09, 18.53], [1.47, 1.36, 18.6], [1.33, 6.81, 18.6], [4.19, 9.54, 18.67], [2.8, 5.45, 20.0], [5.59, 2.73, 20.0], [2.8, 10.9, 20.0], [5.59, 8.18, 20.0], [1.4, 9.54, 21.33], [4.26, 6.81, 21.4], [4.12, 1.36, 21.4], [1.4, 4.09, 21.47], [5.59, 10.9, 22.79], [2.8, 8.18, 22.79], [5.59, 5.45, 22.79], [2.8, 2.73, 22.79], [4.15, 4.11, 24.1], [1.53, 1.28, 24.2], [1.34, 6.85, 24.2], [4.22, 9.52, 24.26], [2.83, 5.52, 25.61], [5.49, 2.62, 25.43], [2.88, 10.84, 25.65], [0.03, 8.24, 25.62], [1.4, 9.6, 27.06], [4.38, 6.85, 27.03], [4.11, 1.4, 27.05], [1.26, 4.05, 26.75], [0.67, 0.89, 28.15], [2.45, 7.68, 28.17], [5.55, 5.23, 28.32], [2.41, 2.62, 28.2], [3.58, 4.24, 29.62], [1.74, 6.03, 29.76], [3.88, 9.1, 48.62], [1.58, 0.92, 48.62], [2.73, 2.28, 47.46], [2.73, 10.46, 47.46], [1.57, 9.09, 46.32], [3.89, 0.92, 46.31], [1.1, 0.92, 43.74], [4.35, 9.1, 43.74], [5.53, 10.46, 42.6], [5.53, 2.28, 42.6], [4.35, 0.92, 41.46], [1.11, 9.1, 41.46], [3.9, 9.1, 38.96], [1.56, 0.92, 38.95], [2.73, 2.28, 37.82], [2.73, 10.46, 37.82], [1.56, 9.1, 36.68], [3.9, 0.92, 36.68], [1.08, 0.93, 34.18], [4.39, 9.11, 34.18], [5.54, 10.46, 33.01], [5.49, 2.28, 33.03], [4.39, 0.91, 31.82], [1.09, 3.63, 31.91], [3.88, 3.65, 48.62], [1.58, 6.37, 48.62], [2.73, 7.73, 47.46], [2.73, 5.01, 47.46], [1.57, 3.64, 46.32], [3.89, 6.37, 46.31], [1.1, 6.37, 43.74], [4.35, 3.65, 43.74], [5.53, 5.01, 42.6], [5.53, 7.73, 42.6], [4.35, 6.37, 41.46], [1.11, 3.65, 41.46], [3.9, 3.65, 38.96], [1.56, 6.37, 38.95], [2.73, 7.73, 37.82], [2.73, 5.01, 37.82], [1.56, 3.65, 36.68], [3.9, 6.37, 36.68], [1.13, 6.35, 34.19], [4.32, 3.65, 34.16], [5.52, 5.01, 33.04], [5.57, 7.74, 33.06], [4.35, 6.41, 31.95], [1.12, 9.09, 31.87]], "largest_force_eV_per_A": 0.03}, "notes_on_the_results": {"known_limit": "Our DFT code often warns that a k-mesh, which is shifted off Γ, lacks the crystal's symmetry. For 107 bulk crystals with that warning, the HSE06 gaps were within 0.1 eV of VASP's. Its effect on the slabs is untested. ", "warnings": ["ZnSiAs₂'s bare levels, and so the dipole, are those of its partly filled plane, and may be far from a real surface's. So may the line-up, where the crystals hardly bond."]}, "run_times": ["structure search with the learned potential PET-MAD and D3 (112 atoms): 336 s on 16 vCPUs (AMD EPYC).", "r²SCAN+rVV10 potentials and edges of a bulk crystal in our DFT code, 2 runs (6 to 8 atoms): 4 to 8 s each on 16 vCPUs (AMD EPYC).", "HSE06 band edges of a bulk crystal in our DFT code, 2 runs (6 to 8 atoms): 7 to 18 s each on 16 vCPUs (AMD EPYC, Intel Xeon).", "r²SCAN+rVV10 relaxation of a slab in our DFT code, 3 runs (48 to 112 atoms): 26 to 214 s each on 16 vCPUs (AMD EPYC, Intel Xeon).", "r²SCAN+rVV10 single point of a slab in our DFT code, 3 runs (48 to 112 atoms): 21 to 95 s each on 16 vCPUs (AMD EPYC, Intel Xeon)."]}